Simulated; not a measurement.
{"material": "P6₃mc GaN(11-20) on P4₂/nmc HfO₂(100)", "family": "junctions of semiconductors and insulators", "design": {"substrate": "HfO2 P4_2/nmc", "film": "GaN", "fit": 1}, "method": "One abrupt interface between two stoichiometric slabs in vacuum, at 0 K, with the film strained to the substrate. Indices are on the axes of each space group's standard setting. Each crystal was relaxed beforehand in r²SCAN+rVV10 in VASP. The learned potential PET-MAD ranked its faces and endings, and with D3 chose the arrangement, and but for magnetic metals and some other magnets set the film's thinning and inner displacements and each slab's far face, which DFT holds as they are. r²SCAN+rVV10 in our DFT code (PAW, 480 eV, dipole correction) relaxed up to 6 Å on each side of the interface, and the same atoms of each slab alone, for up to three pairs of endings. The values are those of the pair with the highest work of separation less the cost of its two cuts, which is the potential's less what the bare slabs gain in DFT. Band edges are those of the unstrained bulk crystals in HSE06, plus any spin–orbit shift from r²SCAN in VASP, lined up by the atoms' potentials in each slab's middle, and followed to the interface along any field there.", "check_against_measurements": {"summary": "The valence offsets were compared with published measurements on 103 pairs, whatever face was measured, and the conduction offsets on 40, many of them derived from measured gaps. They were 0.91 and 0.93 eV off (root mean square). Half of the valence offsets were within 0.38 eV, but 19 missed by over 1 eV, and the worst by 3.9 eV. Sorted afterwards, those with a face that is said to be made neutral by a partly filled plane, or with a warning of a field, did no better than predicting no change, and those with a gap of over 6 eV were about 1.2 eV off. The work and the dipole are unchecked. About a fifth of the library was added after this comparison: most of its magnets, ordered alloys and semimetals, every crystal of over 24 atoms, and those with Pr, Nd or a noble gas.", "properties": {"valence offset": {"bar": "missed, with a mean error in a change of 0.92 eV, against a bar of 0.35 and 1.76 for predicting no change", "least_change_taken_as_resolved": "0.95 eV"}, "conduction offset": {"bar": "missed, with a mean error in a change of 0.70 eV, against a bar of 0.35 and 1.42 for predicting no change", "least_change_taken_as_resolved": "0.95 eV"}}}, "warnings": ["Nothing tests how far the two crystals would react in time, or whether this interface could be grown. Other faces, endings or oxygen contents can give very different values."], "substrate": {"formula": "HfO2", "space_group": "P4_2/nmc", "lattice_lengths_A": [3.564, 3.564, 5.152], "face": "(100)", "cells_in_the_ending": 1, "outer_planes_before_relaxing": "HfO₂, HfO₂ at 1.8 Å", "on_the_relaxed_bare_face": "each element's outermost atom lies at a depth of 0.0 Å for O and 0.3 Å for Hf", "hse06_gap_eV": 6.3, "r2scan_rvv10_gap_without_spin_orbit_coupling_eV": 5.16, "spin_orbit_coupling_included": true, "bare_ionisation_energy_eV": 7.18, "bare_electron_affinity_eV": 0.88}, "film": {"formula": "GaN", "space_group": "P6_3mc", "lattice_lengths_A": [3.182, 3.182, 5.183], "face": "(11-20)", "cells_in_the_ending": 1, "outer_planes_before_relaxing": "Ga₂N₂, Ga₂N₂ at 1.6 Å", "on_the_relaxed_bare_face": "each element's outermost atom lies at a depth of 0.0 Å for N and 0.2 Å for Ga", "note": "The lattice lengths are the unstrained crystal's, and the bare levels the strained film's.", "hse06_gap_eV": 3.2, "r2scan_rvv10_gap_without_spin_orbit_coupling_eV": 2.32, "spin_orbit_coupling_included": true, "bare_ionisation_energy_eV": 6.58, "bare_electron_affinity_eV": 3.38}, "fit": "2 cells of GaN(11-20) on 3 of HfO₂(100), with [0001] along [001], in 55.1 Å² and 195 atoms; the film is strained by −0.6% and −3.0% in the plane and +1.5% along its normal", "values": {"valence_offset_eV": 1.86, "conduction_offset_eV": -1.25, "work_of_separation_J_per_m2": 1.38, "shortest_distance_across_A": 1.9, "interface_dipole_eV": 1.25, "alignment": "straddling (type I), with the lower conduction edge in GaN and the higher valence edge in GaN"}, "standard_errors": {}, "definitions": {"valence_offset_eV": "The film's valence edge less the substrate's.", "conduction_offset_eV": "The film's conduction edge less the substrate's.", "work_of_separation_J_per_m2": "The energy to part the interface into two relaxed slabs, with the film still strained.", "shortest_distance_across_A": "The shortest distance between an atom of the substrate and one of the film.", "interface_dipole_eV": "How far joining raises the film's levels against the substrate's, from where a common vacuum level puts them."}, "search": ["the learned potential PET-MAD, with D3's dispersion, relaxed 32 placings, and has a work of separation of 1.32 J/m² for this one", "HfO₂ ends, before relaxing and in one cell of its face, in HfO₂, HfO₂ at 1.8 Å", "GaN ends, before relaxing and in one cell of its face, in Ga₂N₂, Ga₂N₂ at 1.6 Å"], "other_endings": [], "bonding": "shortest distance across 1.90 Å (Ga–O, the film's atom first); contacts within 1.17 times their covalent radii and 0.7 Å of both atoms' shortest: Ga–O 7.3 per nm² at 1.90–2.02 Å, N–Hf 5.4 per nm² at 2.26–2.44 Å", "structure": {"cell_A": [[0.0, 5.152, 0.0], [-10.693, 0.0, 0.0], [0.0, 0.0, 51.2]], "symbols": "Hf O O Hf O O Hf O O Hf O O Hf O O Hf O O Hf O O Hf O O Hf O O Hf O O Hf O O Hf O O Hf O O Hf O O Hf O O Hf O O Hf O O Hf O O Hf O O Hf O O Hf O O Hf O O Hf O O Hf O O Hf O O Hf O O Hf O O Hf O O Hf O O Hf O O Hf O O Hf O O Hf O O Ga Ga N N Ga Ga N N Ga Ga N N Ga Ga N N Ga Ga N N Ga Ga N N Ga Ga N N Ga Ga N N Ga Ga N N Ga Ga N N Ga Ga N N Ga Ga N N Ga Ga N N Ga Ga N N Ga Ga N N Ga Ga N N Ga Ga N N Ga Ga N N Ga Ga N N Ga Ga N N Ga Ga N N Ga Ga N N Ga Ga N N Ga Ga N N", "substrate_atoms": 99, "positions_from_the_learned_potential_A": [[-7.13, 2.05, 7.0], [-5.35, 0.91, 6.66], [-5.35, 3.34, 6.73], [-5.35, 4.68, 8.27], [-7.13, 0.69, 8.52], [-7.13, 3.31, 8.56], [-7.13, 2.52, 10.49], [-5.35, 1.57, 10.48], [-5.35, 4.14, 10.33], [-5.35, 0.0, 12.17], [-7.13, 1.04, 12.17], [-7.13, 3.61, 12.17], [-7.13, 2.58, 13.95], [-5.35, 1.54, 13.95], [-5.35, 4.11, 13.95], [-5.35, 0.0, 15.73], [-7.13, 1.04, 15.73], [-7.13, 3.61, 15.73], [-7.13, 2.58, 17.51], [-5.35, 1.54, 17.51], [-5.35, 4.11, 17.51], [-5.35, 0.0, 19.3], [-7.13, 1.04, 19.3], [-7.13, 3.61, 19.3], [-7.14, 2.58, 21.0], [-5.4, 1.53, 21.11], [-5.3, 4.11, 21.15], [-5.38, 4.95, 23.0], [-7.22, 0.87, 23.21], [-7.29, 3.47, 22.81], [-6.98, 2.33, 24.61], [-5.28, 1.09, 25.03], [-5.34, 3.47, 24.31], [-3.56, 2.05, 7.0], [-1.78, 0.91, 6.66], [-1.78, 3.34, 6.73], [-1.78, 4.68, 8.27], [-3.56, 0.69, 8.52], [-3.57, 3.31, 8.56], [-3.56, 2.52, 10.49], [-1.78, 1.57, 10.48], [-1.78, 4.14, 10.33], [-1.78, 0.0, 12.17], [-3.56, 1.04, 12.17], [-3.56, 3.61, 12.17], [-3.56, 2.58, 13.95], [-1.78, 1.54, 13.95], [-1.78, 4.11, 13.95], [-1.78, 0.0, 15.73], [-3.56, 1.04, 15.73], [-3.56, 3.61, 15.73], [-3.56, 2.58, 17.51], [-1.78, 1.54, 17.51], [-1.78, 4.11, 17.51], [-1.78, 0.0, 19.3], [-3.56, 1.04, 19.3], [-3.56, 3.61, 19.3], [-3.61, 2.59, 21.09], [-1.87, 1.49, 21.14], [-1.68, 4.06, 21.03], [-1.77, 0.08, 22.74], [-3.72, 1.01, 22.91], [-3.29, 3.61, 22.89], [-3.53, 2.3, 24.59], [-1.68, 1.45, 24.27], [-2.13, 3.74, 25.32], [-0.0, 2.05, 7.0], [-8.91, 0.91, 6.66], [-8.91, 3.34, 6.73], [-8.91, 4.68, 8.27], [-10.69, 0.69, 8.52], [-0.0, 3.31, 8.56], [-10.69, 2.52, 10.49], [-8.91, 1.57, 10.48], [-8.91, 4.14, 10.33], [-8.91, 0.0, 12.17], [0.0, 1.04, 12.17], [0.0, 3.61, 12.17], [0.0, 2.58, 13.95], [-8.91, 1.54, 13.95], [-8.91, 4.11, 13.95], [-8.91, 0.0, 15.73], [0.0, 1.04, 15.73], [0.0, 3.61, 15.73], [0.0, 2.58, 17.51], [-8.91, 1.54, 17.51], [-8.91, 4.11, 17.51], [-8.91, 0.0, 19.3], [0.0, 1.04, 19.3], [0.0, 3.61, 19.3], [-10.65, 2.52, 21.07], [-8.84, 1.61, 20.89], [-9.05, 4.14, 21.17], [-9.0, 4.9, 23.12], [-10.57, 0.87, 22.43], [-0.08, 3.64, 23.18], [-0.3, 2.8, 24.95], [-9.85, 1.11, 24.86], [-8.43, 3.76, 24.95], [-0.41, 3.24, 44.3], [-7.2, 0.66, 44.3], [-0.19, 1.43, 44.54], [-7.42, 4.01, 44.54], [-8.27, 3.37, 42.94], [-10.03, 0.79, 42.94], [-8.23, 1.43, 42.9], [-10.07, 4.01, 42.9], [-0.24, 3.37, 41.26], [-7.37, 0.79, 41.26], [-0.21, 1.43, 41.29], [-7.4, 4.0, 41.29], [-8.25, 3.38, 39.67], [-10.05, 0.8, 39.67], [-8.24, 1.44, 39.67], [-10.07, 4.01, 39.67], [-0.23, 3.38, 38.06], [-7.38, 0.8, 38.06], [-0.22, 1.44, 38.06], [-7.39, 4.01, 38.06], [-8.25, 3.38, 36.45], [-10.05, 0.8, 36.44], [-8.24, 1.44, 36.44], [-10.07, 4.01, 36.45], [-0.23, 3.38, 34.83], [-7.38, 0.8, 34.83], [-0.22, 1.44, 34.83], [-7.39, 4.01, 34.83], [-8.25, 3.38, 33.22], [-10.05, 0.8, 33.22], [-8.24, 1.44, 33.22], [-10.07, 4.01, 33.22], [-0.23, 3.37, 31.61], [-7.38, 0.8, 31.6], [-0.21, 1.43, 31.58], [-7.4, 4.01, 31.61], [-8.26, 3.37, 30.02], [-10.06, 0.79, 29.95], [-8.25, 1.44, 29.99], [-10.07, 4.0, 30.01], [-0.26, 3.35, 28.43], [-7.33, 0.82, 28.38], [-0.15, 1.39, 28.24], [-7.44, 4.04, 28.39], [-8.43, 3.32, 26.92], [-9.76, 0.63, 26.69], [-7.98, 1.48, 26.69], [-10.23, 3.9, 26.77], [-5.76, 3.24, 44.3], [-1.85, 0.66, 44.3], [-5.53, 1.43, 44.54], [-2.08, 4.01, 44.54], [-2.92, 3.37, 42.94], [-4.69, 0.79, 42.94], [-2.89, 1.43, 42.9], [-4.72, 4.01, 42.9], [-5.59, 3.37, 41.26], [-2.03, 0.79, 41.26], [-5.55, 1.43, 41.29], [-2.06, 4.0, 41.29], [-2.91, 3.38, 39.67], [-4.71, 0.8, 39.67], [-2.89, 1.44, 39.67], [-4.72, 4.01, 39.67], [-5.58, 3.38, 38.06], [-2.03, 0.8, 38.06], [-5.56, 1.44, 38.06], [-2.05, 4.01, 38.06], [-2.91, 3.38, 36.45], [-4.71, 0.8, 36.44], [-2.89, 1.44, 36.44], [-4.72, 4.01, 36.45], [-5.58, 3.38, 34.83], [-2.03, 0.8, 34.83], [-5.56, 1.44, 34.83], [-2.05, 4.01, 34.83], [-2.91, 3.38, 33.22], [-4.71, 0.8, 33.22], [-2.89, 1.44, 33.22], [-4.72, 4.01, 33.22], [-5.59, 3.37, 31.62], [-2.02, 0.8, 31.59], [-5.56, 1.43, 31.61], [-2.04, 4.02, 31.63], [-2.93, 3.38, 30.05], [-4.67, 0.79, 30.01], [-2.85, 1.44, 29.97], [-4.74, 4.01, 30.04], [-5.61, 3.35, 28.41], [-2.02, 0.83, 28.26], [-5.55, 1.43, 28.44], [-2.02, 4.06, 28.5], [-2.99, 3.41, 27.05], [-4.72, 0.67, 26.86], [-3.01, 1.51, 26.75], [-4.75, 3.97, 26.89]], "relaxed_positions_A": [[-7.13, 2.05, 7.0], [-5.35, 0.91, 6.66], [-5.35, 3.34, 6.73], [-5.35, 4.68, 8.27], [-7.13, 0.69, 8.52], [-7.13, 3.31, 8.56], [-7.13, 2.52, 10.49], [-5.35, 1.57, 10.48], [-5.35, 4.14, 10.33], [-5.35, 0.0, 12.17], [-7.13, 1.04, 12.17], [-7.13, 3.61, 12.17], [-7.13, 2.58, 13.95], [-5.35, 1.54, 13.95], [-5.35, 4.11, 13.95], [-5.35, 0.0, 15.73], [-7.13, 1.04, 15.73], [-7.13, 3.61, 15.73], [-7.13, 2.58, 17.51], [-5.35, 1.54, 17.51], [-5.35, 4.11, 17.51], [-5.35, 0.0, 19.3], [-7.13, 1.04, 19.3], [-7.13, 3.61, 19.3], [-7.14, 2.58, 21.0], [-5.4, 1.55, 21.08], [-5.3, 4.12, 21.15], [-5.39, 4.93, 23.03], [-7.22, 0.88, 23.18], [-7.28, 3.49, 22.82], [-6.99, 2.31, 24.6], [-5.29, 1.06, 25.01], [-5.34, 3.44, 24.33], [-3.56, 2.05, 7.0], [-1.78, 0.91, 6.66], [-1.78, 3.34, 6.73], [-1.78, 4.68, 8.27], [-3.56, 0.69, 8.52], [-3.57, 3.31, 8.56], [-3.56, 2.52, 10.49], [-1.78, 1.57, 10.48], [-1.78, 4.14, 10.33], [-1.78, 0.0, 12.17], [-3.56, 1.04, 12.17], [-3.56, 3.61, 12.17], [-3.56, 2.58, 13.95], [-1.78, 1.54, 13.95], [-1.78, 4.11, 13.95], [-1.78, 0.0, 15.73], [-3.56, 1.04, 15.73], [-3.56, 3.61, 15.73], [-3.56, 2.58, 17.51], [-1.78, 1.54, 17.51], [-1.78, 4.11, 17.51], [-1.78, 0.0, 19.3], [-3.56, 1.04, 19.3], [-3.56, 3.61, 19.3], [-3.62, 2.59, 21.1], [-1.86, 1.5, 21.13], [-1.69, 4.06, 21.03], [-1.76, 0.08, 22.73], [-3.72, 1.0, 22.89], [-3.3, 3.61, 22.9], [-3.52, 2.28, 24.58], [-1.67, 1.45, 24.25], [-2.12, 3.73, 25.31], [-0.0, 2.05, 7.0], [-8.91, 0.91, 6.66], [-8.91, 3.34, 6.73], [-8.91, 4.68, 8.27], [-10.69, 0.69, 8.52], [-0.0, 3.31, 8.56], [-10.69, 2.52, 10.49], [-8.91, 1.57, 10.48], [-8.91, 4.14, 10.33], [-8.91, 0.0, 12.17], [0.0, 1.04, 12.17], [0.0, 3.61, 12.17], [0.0, 2.58, 13.95], [-8.91, 1.54, 13.95], [-8.91, 4.11, 13.95], [-8.91, 0.0, 15.73], [0.0, 1.04, 15.73], [0.0, 3.61, 15.73], [0.0, 2.58, 17.51], [-8.91, 1.54, 17.51], [-8.91, 4.11, 17.51], [-8.91, 0.0, 19.3], [0.0, 1.04, 19.3], [0.0, 3.61, 19.3], [-10.65, 2.53, 21.08], [-8.84, 1.61, 20.87], [-9.04, 4.15, 21.17], [-9.0, 4.91, 23.13], [-10.57, 0.88, 22.41], [-0.08, 3.64, 23.17], [-0.29, 2.8, 24.95], [-9.86, 1.09, 24.84], [-8.45, 3.74, 24.93], [-0.41, 3.24, 44.3], [-7.2, 0.66, 44.3], [-0.19, 1.43, 44.53], [-7.42, 4.01, 44.53], [-8.27, 3.37, 42.93], [-10.03, 0.79, 42.93], [-8.23, 1.43, 42.89], [-10.07, 4.01, 42.89], [-0.24, 3.37, 41.26], [-7.37, 0.79, 41.26], [-0.21, 1.43, 41.29], [-7.4, 4.0, 41.29], [-8.25, 3.37, 39.67], [-10.05, 0.8, 39.67], [-8.24, 1.43, 39.67], [-10.07, 4.01, 39.67], [-0.23, 3.37, 38.06], [-7.38, 0.8, 38.06], [-0.22, 1.43, 38.06], [-7.39, 4.01, 38.06], [-8.25, 3.37, 36.44], [-10.05, 0.8, 36.44], [-8.24, 1.43, 36.44], [-10.07, 4.01, 36.44], [-0.23, 3.37, 34.83], [-7.38, 0.8, 34.83], [-0.22, 1.43, 34.83], [-7.39, 4.01, 34.83], [-8.25, 3.37, 33.21], [-10.05, 0.8, 33.21], [-8.24, 1.43, 33.21], [-10.07, 4.01, 33.21], [-0.23, 3.37, 31.61], [-7.38, 0.8, 31.59], [-0.21, 1.43, 31.57], [-7.4, 4.02, 31.6], [-8.26, 3.37, 30.01], [-10.06, 0.79, 29.94], [-8.25, 1.44, 29.97], [-10.07, 4.0, 30.0], [-0.27, 3.35, 28.43], [-7.33, 0.82, 28.37], [-0.15, 1.4, 28.22], [-7.44, 4.04, 28.37], [-8.44, 3.32, 26.91], [-9.76, 0.63, 26.69], [-7.97, 1.49, 26.68], [-10.23, 3.91, 26.77], [-5.76, 3.24, 44.3], [-1.85, 0.66, 44.3], [-5.53, 1.43, 44.53], [-2.08, 4.01, 44.53], [-2.92, 3.37, 42.93], [-4.69, 0.79, 42.93], [-2.89, 1.43, 42.89], [-4.72, 4.01, 42.89], [-5.59, 3.37, 41.26], [-2.02, 0.79, 41.26], [-5.55, 1.43, 41.29], [-2.06, 4.0, 41.29], [-2.91, 3.37, 39.67], [-4.71, 0.8, 39.67], [-2.89, 1.43, 39.67], [-4.72, 4.01, 39.67], [-5.58, 3.37, 38.06], [-2.03, 0.8, 38.06], [-5.56, 1.43, 38.06], [-2.05, 4.01, 38.06], [-2.91, 3.37, 36.44], [-4.71, 0.8, 36.44], [-2.89, 1.43, 36.44], [-4.72, 4.01, 36.44], [-5.58, 3.37, 34.83], [-2.03, 0.8, 34.83], [-5.56, 1.43, 34.83], [-2.05, 4.01, 34.83], [-2.91, 3.37, 33.21], [-4.71, 0.8, 33.21], [-2.89, 1.43, 33.21], [-4.72, 4.01, 33.21], [-5.59, 3.37, 31.62], [-2.02, 0.8, 31.59], [-5.56, 1.43, 31.61], [-2.04, 4.02, 31.63], [-2.93, 3.38, 30.05], [-4.67, 0.79, 30.01], [-2.85, 1.45, 29.96], [-4.74, 4.01, 30.03], [-5.61, 3.35, 28.4], [-2.02, 0.84, 28.26], [-5.55, 1.43, 28.43], [-2.02, 4.06, 28.5], [-2.98, 3.42, 27.04], [-4.72, 0.66, 26.86], [-3.01, 1.51, 26.73], [-4.74, 3.97, 26.87]], "largest_force_eV_per_A": 0.024}, "run_times": ["structure search with the learned potential PET-MAD and D3 (195 atoms): 498 s on 16 vCPUs (Intel Xeon).", "r²SCAN+rVV10 potentials and edges of a bulk crystal in our DFT code, 2 runs (4 to 6 atoms): 4 to 6 s each on 16 vCPUs (AMD EPYC, Intel Xeon).", "HSE06 band edges of a bulk crystal in our DFT code, 2 runs (4 to 6 atoms): 7 to 9 s each on 16 vCPUs (AMD EPYC, Intel Xeon).", "r²SCAN+rVV10 relaxation of a slab in our DFT code, 3 runs (96 to 195 atoms): 64 to 629 s each on 16 vCPUs (AMD EPYC).", "r²SCAN+rVV10 single point of a slab in our DFT code, 3 runs (96 to 195 atoms): 27 to 170 s each on 16 vCPUs (AMD EPYC, Intel Xeon)."]}